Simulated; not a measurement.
{"series": "Adsorption of SiCl4 on fluorinated SiO₂", "what_changes": "its form and face", "about": "These values are gathered from the members' own records, and the series may have further members that aren't given here. A pair of members is compared in the methods that have both. The methods disagree on it if two put it in opposite orders, each by more than any stated margin, and it's otherwise too close to tell if one is within that margin. Signs are counted likewise. A percentage is null where the mean size is within the margin. Agreement between methods doesn't show that they're right.", "quantities": [{"quantity": "adsorption energy, in eV", "methods_and_checks": ["Plane-wave PAW DFT, with one adsorbate in a periodic slab's cell. A learned potential proposed the poses, r²SCAN+rVV10 relaxed the best, and the other functionals took its lowest structure, which they relaxed again on metals and left as it was elsewhere, so another form may be lower in them. Each value is for the lowest structure found in which the adsorbate stays whole, counted from the clean slab and the free adsorbate, and is negative for binding. A member that reacted in every start, or in effect in its lowest structure, is missing. Reactions weren't searched for and no barrier was calculated, so a member with no remark on a lower product may be only metastable too. Members can also differ in their cell, as each one's coverage shows, and unlike surfaces in their slab's thickness and in how fully they're ended."], "members": [{"member": "α-quartz SiO₂(0001) with 9.7 F per nm²", "note": "0.7 per nm²; no bond to the surface; its class is unchecked against measurements", "r²SCAN+rVV10": -0.3, "rev-vdW-DF2": -0.24, "RPBE-D3": -0.25, "HSE06-D3": -0.34, "ωB97M-V": -0.31}, {"member": "α-cristobalite SiO₂(101) with 4.9 F per nm²", "note": "0.6 per nm²; no bond to the surface; its class is unchecked against measurements", "r²SCAN+rVV10": -0.37, "rev-vdW-DF2": -0.3, "RPBE-D3": -0.33, "HSE06-D3": -0.43, "ωB97M-V": -0.39}, {"member": "amorphous SiO₂ with 4.1 F per nm²", "note": "0.7 per nm²; no bond to the surface, reaching below the outermost atoms; counted from a metastable form of the clean slab; its class is unchecked against measurements", "r²SCAN+rVV10": -0.5, "rev-vdW-DF2": -0.4, "RPBE-D3": -0.41, "HSE06-D3": -0.6, "ωB97M-V": -0.54}], "agreement": {"margin": 0.05, "all methods": {"on_each_member's_sign": {"agree": 3, "disagree": 0}, "on_each_pair's_order": {"agree": 3, "disagree": 0}}, "rev-vdW-DF2 against r²SCAN+rVV10": {"on_each_member's_sign": {"agree": 3, "disagree": 0}, "on_each_pair's_order": {"agree": 3, "disagree": 0}, "mean_difference": 0.0767, "mean_absolute_difference_as_percent_of_the_mean_size": 19.7, "mean_absolute_difference_in_changes_between_members_as_percent_of_their_mean_size": 20.0}, "RPBE-D3 against r²SCAN+rVV10": {"on_each_member's_sign": {"agree": 3, "disagree": 0}, "on_each_pair's_order": {"agree": 3, "disagree": 0}, "mean_difference": 0.06, "mean_absolute_difference_as_percent_of_the_mean_size": 15.4, "mean_absolute_difference_in_changes_between_members_as_percent_of_their_mean_size": 25.0}, "HSE06-D3 against r²SCAN+rVV10": {"on_each_member's_sign": {"agree": 3, "disagree": 0}, "on_each_pair's_order": {"agree": 3, "disagree": 0}, "mean_difference": -0.0667, "mean_absolute_difference_as_percent_of_the_mean_size": 17.1, "mean_absolute_difference_in_changes_between_members_as_percent_of_their_mean_size": 30.0}, "ωB97M-V against r²SCAN+rVV10": {"on_each_member's_sign": {"agree": 3, "disagree": 0}, "on_each_pair's_order": {"agree": 3, "disagree": 0}, "mean_difference": -0.0233, "mean_absolute_difference_as_percent_of_the_mean_size": 6.0, "mean_absolute_difference_in_changes_between_members_as_percent_of_their_mean_size": 15.0}}}]}